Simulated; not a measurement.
{"property": "local vibrational modes of a defect", "host": "4H-SiC", "formula": "SiC", "defect": "Al on a site of Si paired with B on a site of Si", "symbol": "Al_Si–B_Si", "charge": "-1", "space_group_of_the_host": "P6_3mc", "series": ["Local modes of B on a site of Si paired with another defect, in 4H-SiC", "Local modes of Al_Si–B_Si in 4H-SiC, by charge", "Local modes of Al_Si–B_Si(-1) across hosts"], "method": "Every value is calculated by DFT, and not measured, in the plane-wave PAW program VASP 6.6.1, and is in the meta-GGA r²SCAN unless it's under another method's name. The cell has 96 sites, on the lattice of r²SCAN in our DFT code, with one mean-value k-point, a cutoff of 500 eV and the PAW files Al, B_GW, C_GW_new and Si. Its charge has a uniform background, and its forces no correction for that. Each run began with a rough one in PBEsol, from neutral atoms, whose mismatch in charge can set off a BRMIX warning there. The form and spin that it starts from were the lowest at this charge in HSE06, in a search of many sites, shapes and spins in our DFT code, on an earlier build, in which this charge is stable for some Fermi levels. That leaves out states whose carrier spreads into the host's bands. Such a search misses a lower form in about 4% of cases. r²SCAN relaxed that start, and moved the light atom (B#1) by ±0.02 Å along three axes. The other force constants began as the perfect supercell's in r²SCAN, with guessed springs for new bonds. Those that a local mode needs were then calculated, by further moves along it, until at least 95% of it lay along calculated moves. That analysis is by our own code. To compare methods, the screened hybrid HSE06 and the GGAs PBEsol and RPBE were each set to relax the defect in that cell, and to move it there along the highest of those modes, up to three (only the highest of a degenerate set), allowing for a small change in their shape. All keep that one lattice. Each method's own would change its values. There is no dispersion term, spin–orbit coupling, temperature or zero-point expansion of the lattice.", "lab_check": "For modes of heavier atoms, r²SCAN passed a check against 45 measured lines in semiconductors, with none in an oxide. It found no mode for one. Its harmonic values of the rest were 2.0% off on average and 9% at worst, and its changes between defects in one host were 8% off, with the right sign in 269 of the 270 that were over 3%. HSE06 was about 2% off, and PBEsol and RPBE 3 to 4% too low. Over both H and heavier atoms, 45 isotope shifts were 4.6% off. Most of the measured lines were read in abstracts, reviews and tables, and no mode in a gap of the host's bands was among them.", "known_error": "In 95 defects in oxides, nitrides and other crystals with wide gaps, a cell of about twice this size changed local modes by 0.5% on average and 2.6% at most, but for one that relaxed otherwise. A 2×2×2 k-mesh changed those of about 120 defects by 0.2% on average and 3% at most. Harder PAW files at 950 eV changed 115 defects' modes by 0.5% on average and 7% at most. Moving every atom changed three defects' by at most 0.2%. A mode near a band's edge can count as local in one cell and not in another, and one can be missed if it's weakly localised, above all in a gap, or if it lies mostly on a displaced neighbour. Under 1,000 cm⁻¹ HSE06's values, which come from its forces, are now and then rough. ", "definitions": "A local mode here lies outside the perfect crystal's phonon bands (over 1% above their top, or in a gap and 2.5% clear of them), and has at least 30% of its kinetic energy on the light atoms and their neighbours. The defect's other atoms may have modes of their own, which are given apart, and only where they were calculated and lie over 2% above the bands. The point group is that of the atoms within about 3 Å of the defect, to 0.05 Å. Modes that it makes degenerate are given as one, at their mean, since the cell's shape and its k-points can split them, and can lower the point group too. Wavenumbers are harmonic unless they're called anharmonic, and are for each element's commonest isotope. Whether a mode shows in infrared absorption or Raman scattering isn't calculated. A light atom's force constants and own wavenumbers are with every other atom held, along its three principal axes, and aren't lines of a spectrum. Its quartiles are those of the wavenumbers among which its kinetic energy along that axis is shared once all atoms move. Inside the host's bands these are rough, since they rest mostly on the perfect crystal's force constants, and are no sharp lines. A small v is a vacancy.", "notes": ["PBEsol has no values, as by our test it relaxed to another structure, or put the unpaired electrons elsewhere.", "RPBE has no values, as by our test it relaxed to another structure, or put the unpaired electrons elsewhere."], "structure_in_r²SCAN": {"shape": "One Al lies on a 4-fold site of Si, with 4 C at 1.97 to 2.02 Å. One B lies 0.40 Å from a 4-fold site of Si, with 3 C at 1.60 to 1.67 Å. Those two atoms are 3.13 Å apart.", "point_group": "Cs", "atoms_Å": {"B#1": "0.000 0.000 0.000", "C#2": "0.000 0.230 1.588", "C#3": "1.427 -0.476 -0.708", "C#4": "-1.430 -0.475 -0.710", "Al#5": "0.000 2.113 2.314", "C#6": "-0.001 2.328 -0.801"}, "largest_force_left_eV/Å": 0.006}, "electrons_in_r²SCAN": {"net_spin_μB": 1, "moments_in_the_atoms'_spheres_μB": {"C#2": 0.05, "C#6": 0.35}, "least_gap_within_one_spin_at_the_k_point_eV": 1.28, "energies_of_other_net_spins_above_it_unrelaxed_eV": {"3 μB": 3.13}}, "top_of_the_host's_phonon_bands_in_r²SCAN": "956 cm⁻¹, from the force constants of a perfect cell of 160 sites. Those lack the long-range field of the longest longitudinal optical waves, which may lie higher, or in a gap. Without that field a gap among the optical bands can also close, and a mode in it then isn't listed.", "local_modes": [{"r²SCAN_wavenumber_cm⁻¹": 972, "degeneracy": 1, "lies": "2% above the host's phonon bands, but so near them that the longest longitudinal optical waves, which the cell lacks, may reach it", "shares_of_its_kinetic_energy": {"B#1": 0.39, "C#2": 0.27, "C#3": 0.05, "C#4": 0.05}, "moves_for_a_longest_of_1": {"B#1": "0.02 -0.24 -0.97", "C#2": "-0.01 0.08 0.79", "C#3": "-0.02 0.06 0.34", "C#4": "-0.01 0.06 0.34", "C#6": "0.00 0.08 0.09"}, "changes_of_bonds_with_those_moves": {"B#1–C#2": 1.78, "B#1–C#3": -0.68, "B#1–C#4": -0.62}, "direction_of_B#1's_move": "14° from the c axis", "isotopes_in_r²SCAN": [{"change": "¹⁰B in place of ¹¹B at B#1", "wavenumber_cm⁻¹": 992, "shift_cm⁻¹": 20.0}, {"change": "¹³C in place of ¹²C at C#2", "no_value": "It then mixes with other modes, or no longer counts as local."}], "by_method_cm⁻¹": {"r²SCAN": 972, "HSE06": 996, "r²SCAN with harder PAW files at 950 eV": 975}, "methods'_range_as_%_of_their_mean": 2.4}, {"r²SCAN_wavenumber_cm⁻¹": 711, "degeneracy": 1, "lies": "in the gap between the host's phonon bands, from 627 to 740 cm⁻¹", "motion": "It's mostly a motion of other atoms, with under a tenth of its kinetic energy on B#1.", "shares_of_its_kinetic_energy": {"C#4": 0.34, "C#3": 0.3, "B#1": 0.08}, "moves_for_a_longest_of_1": {"B#1": "0.51 0.02 0.02", "C#2": "0.13 -0.01 0.01", "C#3": "0.01 0.94 -0.06", "C#4": "-0.01 -1.00 0.08"}, "changes_of_bonds_with_those_moves": {"B#1–C#3": -0.66, "B#1–C#4": 0.71}, "isotopes_in_r²SCAN": [{"change": "¹⁰B in place of ¹¹B at B#1", "wavenumber_cm⁻¹": 713, "shift_cm⁻¹": 2.6}], "by_method_cm⁻¹": {"r²SCAN": 711, "HSE06": 716, "r²SCAN with harder PAW files at 950 eV": 711}, "methods'_range_as_%_of_their_mean": 0.8}, {"r²SCAN_wavenumber_cm⁻¹": 702, "degeneracy": 1, "lies": "in the gap between the host's phonon bands, from 627 to 740 cm⁻¹", "motion": "It's mostly a motion of other atoms, with under a tenth of its kinetic energy on B#1.", "shares_of_its_kinetic_energy": {"C#2": 0.45, "C#3": 0.12, "C#4": 0.11, "Al#5": 0.03}, "moves_for_a_longest_of_1": {"C#2": "-0.01 1.00 -0.07", "C#3": "0.19 -0.48 0.06", "C#4": "-0.19 -0.46 0.05", "Al#5": "0.00 -0.17 -0.07"}, "changes_of_bonds_with_those_moves": {"B#1–C#3": 0.27, "B#1–C#4": 0.26}, "isotopes_in_r²SCAN": [{"change": "¹³C in place of ¹²C at C#2", "wavenumber_cm⁻¹": 688, "shift_cm⁻¹": -13.9}], "by_method_cm⁻¹": {"r²SCAN": 702, "HSE06": 705, "r²SCAN with harder PAW files at 950 eV": 705}, "methods'_range_as_%_of_their_mean": 0.4}], "light_atoms_in_r²SCAN": [{"atom": "B#1", "neighbours_Å": {"C#2": 1.604, "C#3": 1.663, "C#4": 1.666}, "principal_axes": [{"axis": "-0.02 0.26 0.96", "force_constant_eV/Å²": 24.4, "own_wavenumber_cm⁻¹": 776, "quartiles_cm⁻¹": [570, 830, 970]}, {"axis": "-1.00 0.00 -0.02", "force_constant_eV/Å²": 20.7, "own_wavenumber_cm⁻¹": 714, "quartiles_cm⁻¹": [530, 710, 860]}, {"axis": "0.01 0.96 -0.26", "force_constant_eV/Å²": 9.59, "own_wavenumber_cm⁻¹": 487, "quartiles_cm⁻¹": [350, 460, 530]}]}], "bonds_by_method_Å": {"mean from B#1 to C#2, C#3 and C#4": {"r²SCAN": 1.644, "HSE06": 1.638, "r²SCAN with harder PAW files at 950 eV": 1.644}}, "host_crystal": {"primitive_cell_Å": ["3.0779 0.0000 0.0000", "-1.5390 2.6655 0.0000", "0.0000 0.0000 10.0772"], "supercell_matrices": {"96 sites": [[4, 2, 0], [-2, 2, 0], [1, 2, 1]]}}, "run_times": ["r²SCAN relaxation, force constants and local modes, in VASP, in the small cell (96 atoms): 11,792 s on 16 vCPUs (AMD EPYC).", "HSE06 relaxation and displacements, in VASP, in the small cell (96 atoms): 2,626 s on 32 vCPUs (Intel Xeon).", "PBEsol relaxation and displacements, in VASP, in the small cell (96 atoms): 1,114 s on 16 vCPUs (AMD EPYC).", "RPBE relaxation and displacements, in VASP, in the small cell (96 atoms): 1,090 s on 16 vCPUs (AMD EPYC).", "r²SCAN relaxation and displacements, in VASP, in the small cell, with harder PAW files at 950 eV (96 atoms): 13,356 s on 16 vCPUs (AMD EPYC).", "r²SCAN single point at another spin, in VASP, in the small cell (96 atoms): 211 s on 16 vCPUs (AMD EPYC)."]}